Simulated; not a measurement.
{"formula": "Y2Pt4GaSn3", "space_group": "P-4m2", "property": "pair of antisites", "of": {"defect": "Ga and Sn on each other's sites", "charge": 0}, "method": {"name": "r²SCAN supercell, relaxed in a fixed cell", "program": "dft", "known_error": "It wasn't checked against measurement; in our tests larger cells changed it by up to 0.52 eV, and may change it by more where the two atoms aren't neighbours or leave their sites."}, "notes": ["Two nearby atoms of unlike elements, from among Ga, Pt, Sn and Y, were exchanged in a supercell of 50 atoms that repeats every 9.8 Å, and all atoms were relaxed in the fixed cell.", "An element's sites are numbered in the order in which the structure lists them.", "The values leave out spin–orbit coupling."], "values": {"energy_to_exchange_two_nearby_atoms_eV": -0.39}, "structure": {"cell": {"a": 4.392, "c": 10.838}, "sites": [["Y", "2g", 0, 0.5, 0.254], ["Pt", "1a", 0, 0, 0], ["Pt", "1b", 0.5, 0.5, 0], ["Pt", "2g", 0, 0.5, 0.6289], ["Ga", "1c", 0.5, 0.5, 0.5], ["Sn", "1d", 0, 0, 0.5], ["Sn", "2g", 0, 0.5, 0.8648]], "relaxed_in": "r²SCAN", "starting_structure": "a guess, made by putting other elements into a known structure and scaling its cell"}, "ground_state": {"method": "r²SCAN", "program": "dft", "energy_above_hull_meV_per_atom": 109, "magnetic_order": "none"}, "notes_on_the_results": {"notes": ["The cheapest pair that stays exchanged is Ga–Sn2 (4.52 Å), whose exchange takes −0.39 eV. Since that is below zero, the crystal is lower with some atoms exchanged than in this order.", "The mean distance to the atoms that were nearest to each site goes from 2.60 to 2.71 Å with Sn on Ga's site (4 Pt) and from 2.62 to 2.49 Å with Ga on Sn2's site (5 Pt, which end at 2.41 to 2.60 Å). The only distance that shortens by 0.4 Å or more, to under 3.6 Å, is Pt–Y, from 3.52 to 3.11 Å.", "The swap is set against the supercell relaxed without it, which lies 0.20 eV under the undistorted crystal. A learned potential (PET-OMat) finds the crystal itself ready to distort, as DFT does, so DFT started from the undistorted crystal. Other minima weren't looked for, and one may be lower. Also relaxed: Ga–Sn1 (3.11 Å), 0.24 eV higher; Ga–Pt2 (5.42 Å), 1.03 eV higher; Ga–Pt1 (6.25 Å), 1.08 eV higher; Ga–Pt3 (2.60 Å), 1.18 eV higher; Pt1–Sn2 (2.64 Å), 1.57 eV higher; Pt3–Sn1 (2.60 Å), 1.61 eV higher; Pt2–Sn2 (2.64 Å), 1.64 eV higher; Ga–Y (3.45 Å), 1.65 eV higher; Sn2–Y (3.36 Å), 1.93 eV higher; Pt2–Y (3.52 Å), 2.03 eV higher; Pt2–Sn1 (6.25 Å), 2.18 eV higher; Pt1–Sn1 (5.42 Å), 2.20 eV higher; and 3 more. That comparison is only on the relaxation's coarser k-points. Pt3–Y (3.35 Å) and Pt3–Y (4.06 Å) don't count, since on relaxing one of the two atoms goes back to its own site."]}, "run_times": {"this_property": ["The learned potential PET-OMat, relaxations of a supercell with an antisite pair, 2 runs (50 atoms): 43 s (1 defect position) and 48 s (17 defect positions) on 16 vCPUs.", "r²SCAN relaxation in a fixed cell, 19 runs (50 atoms, 18 k-points): from 80 s (10 steps) to 9.8 min (31 steps) on 16 vCPUs, summing to 74 min.", "r²SCAN single point, 38 runs (50 atoms): from 55 s (18 k-points, spin-polarised) to 9.6 min (144 k-points) on 16 vCPUs, summing to 68 min.", "r²SCAN single point, 2 runs (10 atoms): 32 s (90 k-points) and 4.8 min (720 k-points) on 4 vCPUs (Intel Xeon).", "Together these used 39 vCPU-hours.", "Its runs, timed or not, include those on the perfect crystal."]}}